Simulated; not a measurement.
{"material": "perovskite CaTiO₃ with 1 Ti for Ca and 1 Ca vacancy in 8 formula units, in the lowest arrangement found, stress-free", "wanted": "its energy against competing phases", "method": "Plane-wave PAW DFT in VASP 6.6.1 (a patched build, r10), at 0 K and without spin, in a neutral periodic cell, Ca₆Ti₉O₂₄. It has a cutoff of 600 eV, mostly the GW potentials, a correction for Pulay stress, and 8 k-points, moved a quarter of a step off Γ. The learned potential PET-MAD relaxed all 3 distinct arrangements of the added and missing atoms. It then searched for distortions from 40 shaken starts, and PBEsol relaxed its lowest 3 minima and went on from the lowest. Each functional relaxed the atoms and the lattice itself, and went on downhill wherever a vibration at Γ was unstable, alone or with a strain, whose stiffness was taken from the learned potential. So only distortions with this cell's period were tried. Each other phase has its own search and relaxations, in a cell and on a k-mesh of its own. HSE06's energies are for the r²SCAN+rVV10 structures, as PBEsol's on a fine k-mesh plus the hybrid's change from it on a coarse one.", "definitions": "A formula unit is that of the undoped host, CaTiO₃, with its share of any added or missing atoms. Energies have no zero-point or thermal part, and no surfaces. A cell's framework is the bonds of the cations on Ti's sites, up to 1.3 times each one's mean length. The cell counts as its phase while it keeps most of the ideal framework's bonds, gains few others, and keeps roughly its shape, so it may be tilted, distorted, or rebuilt around a dopant. Coordinations are Hoppe's effective ones. Other compounds of these elements, which weren't tried, may lie lower.", "known_errors": ["These energies have no check against measurements for such oxides.", "In four cases, finer k-meshes moved these energies by up to 1.5 meV per formula unit (6% of that difference), and HSE06's by up to 4 meV (1% of that one).", "A doped cell is one arrangement, and not an average over them. So the arrangement, and the cell's shape, can decide the sign of a change, and of a trend with the share.", "The learned potential slightly favours polar forms. Of the first 135 cells that were searched again from another seed, two ended lower, by 1 and 4 meV per formula unit. "], "a_formula_unit_could_split_into": {"perovskite CaTiO₃": 0.75, "rutile TiO₂": 0.375}, "its energy over the compounds into which it could split, in meV per formula unit": {"r²SCAN+rVV10": 201.5, "PBEsol": 155.7, "LDA": 172.3, "HSE06": 179.5, "methods_agree_on_the_sign": "yes"}, "each_phase_in_r²SCAN+rVV10": {"perovskite": {"space_group": "Pmm2", "a_b_c_A": [3.869, 3.741, 3.771], "volume_per_formula_unit_A3": 54.58, "mean_bond_A_and_coordination": {"Ca": [2.444, 7.7], "Ti": [1.938, 5.4]}, "framework's_bonds": {"ideal": 48, "lost": 0, "new": 0}, "largest_shift_from_an_ideal_site_A": 0.74, "HSE06_gap_eV": 3.84}, "perovskite CaTiO₃": {"space_group": "Pnma", "a_b_c_A": [3.813, 3.813, 3.802], "volume_per_formula_unit_A3": 55.25, "mean_bond_A_and_coordination": {"Ca": [2.462, 7.7], "Ti": [1.953, 6.0]}, "framework's_bonds": {"ideal": 24, "lost": 0, "new": 0}, "largest_shift_from_an_ideal_site_A": 0.44, "HSE06_gap_eV": 3.97}, "rutile TiO₂": {"space_group": "P4_2/mnm", "a_b_c_A": [4.584, 4.584, 2.951], "volume_per_formula_unit_A3": 31.0, "mean_bond_A_and_coordination": {"Ti": [1.954, 6.0]}, "framework's_bonds": {"ideal": 48, "lost": 0, "new": 0}, "largest_shift_from_an_ideal_site_A": 0.0, "HSE06_gap_eV": 3.4}}, "run_times": ["a search with the learned potential PET-MAD, 3 runs (20 to 39 atoms): 63 to 152 s each on 16 vCPUs (AMD EPYC, Intel Xeon).", "PBEsol relaxation in VASP, 4 runs (39 atoms): 306 to 531 s each on 32 vCPUs (AMD EPYC, Intel Xeon).", "PBEsol forces on displaced atoms in VASP, 4 runs (39 atoms): 1,605 to 2,562 s each on 32 vCPUs (AMD EPYC).", "r²SCAN+rVV10 relaxation in VASP (39 atoms): 1,096 s on 32 vCPUs (AMD EPYC).", "PBEsol permittivity and Born charges by perturbation theory in VASP, 2 runs (39 atoms): 1,709 to 1,747 s each on 32 vCPUs (AMD EPYC).", "r²SCAN+rVV10 forces on displaced atoms in VASP, 4 runs (39 atoms): 1,014 to 1,447 s each on 32 vCPUs (AMD EPYC).", "r²SCAN+rVV10 relaxation under constant forces in VASP, 2 runs (39 atoms): 936 to 1,668 s each on 32 vCPUs (AMD EPYC).", "r²SCAN+rVV10 levels on a fine mesh in VASP (39 atoms): 732 s on 32 vCPUs (AMD EPYC).", "PBEsol relaxation under constant forces in VASP (39 atoms): 648 s on 32 vCPUs (AMD EPYC).", "PBEsol levels on a fine mesh in VASP, 2 runs (39 atoms): 454 to 511 s each on 32 vCPUs (AMD EPYC).", "LDA relaxation in VASP (39 atoms): 516 s on 32 vCPUs (AMD EPYC).", "LDA forces on displaced atoms in VASP, 2 runs (39 atoms): 272 to 887 s each on 32 vCPUs (AMD EPYC).", "LDA permittivity and Born charges by perturbation theory in VASP (39 atoms): 1,312 s on 32 vCPUs (AMD EPYC).", "LDA relaxation under constant forces in VASP (39 atoms): 342 s on 32 vCPUs (Intel Xeon).", "LDA levels on a fine mesh in VASP (39 atoms): 549 s on 32 vCPUs (AMD EPYC).", "HSE06 single point in VASP, 3 runs (20 to 39 atoms): 455 to 720 s each on 32 vCPUs (AMD EPYC).", "dielectric-dependent hybrid single point in VASP (39 atoms): 1,028 s on 32 vCPUs (AMD EPYC).", "PBEsol relaxation in VASP, 6 runs (20 to 24 atoms): 103 to 577 s each on 16 vCPUs (AMD EPYC, Intel Xeon).", "PBEsol forces on displaced atoms in VASP, 10 runs (20 to 24 atoms): 512 to 931 s each on 16 vCPUs (AMD EPYC, Intel Xeon).", "r²SCAN+rVV10 relaxation in VASP, 2 runs (20 to 24 atoms): 630 to 1,492 s each on 16 vCPUs (AMD EPYC).", "PBEsol permittivity and Born charges by perturbation theory in VASP, 2 runs (20 to 24 atoms): 872 to 1,226 s each on 16 vCPUs (AMD EPYC).", "r²SCAN+rVV10 forces on displaced atoms in VASP, 5 runs (20 to 24 atoms): 498 to 1,066 s each on 16 vCPUs (AMD EPYC, Intel Xeon).", "LDA relaxation in VASP, 2 runs (20 to 24 atoms): 141 to 877 s each on 16 vCPUs (AMD EPYC).", "LDA forces on displaced atoms in VASP, 3 runs (20 to 24 atoms): 151 to 623 s each on 16 vCPUs (AMD EPYC, Intel Xeon).", "PBEsol levels on a fine mesh in VASP, 2 runs (20 to 24 atoms): 107 to 295 s each on 16 vCPUs (AMD EPYC, Intel Xeon)."]}